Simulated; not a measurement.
{"material": "Fm-3m Ir(111) on Aea2 Si₂CN₄(100)", "family": "metals on semiconductors and insulators", "design": {"substrate": "Si2CN4", "film": "Ir", "fit": 1}, "method": "One abrupt interface between two stoichiometric slabs in vacuum, at 0 K, with the film strained to the substrate. Indices are on the axes of each space group's standard setting. Each crystal was relaxed beforehand in r²SCAN+rVV10 in VASP. The learned potential PET-MAD ranked its faces and endings, and with D3 chose the arrangement, and but for magnetic metals and some other magnets set the film's thinning and inner displacements and each slab's far face, which DFT holds as they are. r²SCAN+rVV10 in our DFT code (PAW, 480 eV, dipole correction) relaxed up to 6 Å on each side of the interface, and the same atoms of each slab alone, for up to three pairs of endings. The values are those of the pair with the highest work of separation less the cost of its two cuts, which is the potential's less what the bare slabs gain in DFT. Band edges are those of the unstrained bulk crystals in HSE06, plus any spin–orbit shift from r²SCAN in VASP, lined up by the atoms' potentials in each slab's middle, and followed to the interface along any field there.", "check_against_measurements": {"summary": "The barriers were compared with published measurements on 249 pairs, whatever face was measured and with a pair's two barriers related by its measured gap, and were 0.45 eV off for electrons and 0.53 for holes (root mean square), with the largest misses on wide gaps. Their differences between two substrates under one metal beat predicting none, though for electrons only narrowly without the gaps of over 5 eV, but those between two metals on one substrate didn't: they were 0.44 eV off against 0.38, though 70% of those measured at 0.2 eV or more had the right sign. The works were compared with those of 62 pairs, mostly from liquid drops on ceramics or glass and then raised by 28% (the median by which the solid metals' calculated surface energies exceed their liquids' measured surface tensions), and were 0.76 J/m² too high on average, most of all on nitrides, SiC and diamond, and their differences were worse than predicting none (1.04 against 0.54 J/m²). The dipole is unchecked. Where two metals' barriers were calculated to differ by 0.65 eV or more, the measured difference was typically a third of that, so a ranking of metals is the calculation's, and may not hold in real contacts. The 25 electron barriers that were calculated at 0.6 eV or less, with 1.5 eV or more for holes, were 0.5 eV too low on average. About a fifth of the library was added after this comparison: most of its magnets, ordered alloys and semimetals, every crystal of over 24 atoms, and those with Pr, Nd or a noble gas. Eleven electron barriers with those metals, seven of them Cr's, were then 0.77 eV off, or 0.43 without Cr on BN, which was 2.2 eV too low. Three more were stopped unfinished.", "properties": {"electron barrier": {"bar": "missed, with an error in a change of substrate of 0.63 eV, against a bar of 0.40 and 1.31 for predicting no change", "least_change_taken_as_resolved": "0.65 eV"}, "hole barrier": {"bar": "missed, with an error in a change of substrate of 0.80 eV, against a bar of 0.40 and 1.71 for predicting no change", "least_change_taken_as_resolved": "0.8 eV"}}, "failed": {"a barrier's change between two metals on one substrate": "an error of 0.44 eV, against a bar of 0.40 and 0.38 for predicting no change", "work of separation": "an error in a change of 1.04 J/m², against a bar of 0.45 and 0.54 for predicting no change"}}, "known_limit": "Against measurements of liquid metals on crystals with a gap, this method's works of separation did worse than predicting no change. They are those of ideal, clean faces, and can be many times the measured ones, above all on diamond, SiC and nitrides. Our DFT code often warns that a k-mesh, which is shifted off Γ, lacks the crystal's symmetry. For 107 bulk crystals with that warning, the HSE06 gaps were within 0.1 eV of VASP's. Its effect on the slabs is untested.", "warnings": ["Nothing tests how far the two crystals would react in time, or whether this interface could be grown. Other faces, endings or oxygen contents can give very different values."], "substrate": {"formula": "Si2CN4", "space_group": "Aea2", "lattice_lengths_A": [5.447, 13.937, 4.835], "face": "(100)", "cells_in_the_ending": 1, "outer_planes_before_relaxing": "SiN, CN₂ at 0.7 Å, SiN at 1.3 Å, SiN at 2.8 Å", "on_the_relaxed_bare_face": "each element's outermost atom lies at a depth of 0.0 Å for N, 0.4 Å for C and 0.5 Å for Si", "hse06_gap_eV": 5.77, "r2scan_rvv10_gap_without_spin_orbit_coupling_eV": 4.9, "spin_orbit_coupling_included": false, "bare_ionisation_energy_eV": 7.69, "bare_electron_affinity_eV": 1.92}, "film": {"formula": "Ir", "space_group": "Fm-3m", "lattice_lengths_A": [3.833, 3.833, 3.833], "face": "(111)", "cells_in_the_ending": 1, "outer_planes_before_relaxing": "Ir, Ir at 2.2 Å", "note": "The lattice lengths are the unstrained crystal's, and the bare levels the strained film's.", "bare_work_function_eV": 5.56}, "fit": "5 cells of Ir(111) on 1 of Si₂CN₄(100), with [1-21] along [001], in 33.7 Å² and 79 atoms; the film is strained by +3.0% and +2.9% in the plane and −1.3% along its normal", "values": {"electron_barrier_eV": 3.51, "hole_barrier_eV": 2.25, "work_of_separation_J_per_m2": 2.04, "shortest_distance_across_A": 2.03, "interface_dipole_eV": 0.12}, "standard_errors": {}, "definitions": {"electron_barrier_eV": "The substrate's conduction edge less the Fermi level.", "hole_barrier_eV": "The Fermi level less the substrate's valence edge.", "work_of_separation_J_per_m2": "The energy to part the interface into two relaxed slabs, with the film still strained.", "shortest_distance_across_A": "The shortest distance between an atom of the substrate and one of the film.", "interface_dipole_eV": "How far joining raises the film's levels against the substrate's, from where a common vacuum level puts them."}, "search": ["the learned potential PET-MAD, with D3's dispersion, relaxed 32 placings, and has a work of separation of 2.08 J/m² for this one", "Si₂CN₄ ends, before relaxing and in one cell of its face, in SiN, CN₂ at 0.7 Å, SiN at 1.3 Å, SiN at 2.8 Å"], "other_endings": [], "bonding": "shortest distance across 2.03 Å (Ir–N, the film's atom first); contacts within 1.17 times their covalent radii and 0.7 Å of both atoms' shortest: Ir–N 5.9 per nm² at 2.03–2.25 Å, Ir–Si 3.0 per nm² at 2.34 Å", "structure": {"cell_A": [[4.835, 0.0, 0.0], [2.418, 6.968, 0.0], [0.0, 0.0, 44.8]], "symbols": "N Si N C N Si N N Si N C N Si N N Si N C N Si N N Si N C N Si N N Si N C N Si N N Si N C N Si N N Si N C N Si N Ir Ir Ir Ir Ir Ir Ir Ir Ir Ir Ir Ir Ir Ir Ir Ir Ir Ir Ir Ir Ir Ir Ir Ir Ir Ir Ir Ir Ir Ir", "substrate_atoms": 49, "positions_from_the_learned_potential_A": [[4.1, 2.68, 7.29], [2.61, 2.33, 7.78], [1.89, 0.84, 7.71], [4.55, 6.6, 7.74], [4.68, 5.42, 7.77], [4.81, 3.79, 8.3], [1.66, 3.5, 8.58], [4.1, 3.74, 9.92], [2.42, 4.1, 10.04], [2.15, 5.76, 10.22], [7.04, 6.93, 10.52], [4.61, 1.13, 10.81], [4.84, 2.79, 11.15], [1.67, 3.19, 11.31], [4.1, 3.17, 12.66], [2.42, 2.82, 12.81], [2.14, 1.2, 13.2], [2.18, 0.0, 13.34], [4.56, 5.77, 13.48], [4.84, 4.15, 13.86], [1.68, 3.8, 14.02], [4.1, 3.8, 15.38], [2.42, 4.15, 15.53], [2.14, 5.77, 15.92], [4.59, 0.0, 16.06], [4.56, 1.2, 16.2], [4.84, 2.82, 16.59], [1.68, 3.17, 16.74], [4.1, 3.17, 18.1], [2.42, 2.82, 18.26], [2.14, 1.2, 18.64], [2.18, 0.0, 18.78], [4.56, 5.77, 18.92], [4.84, 4.15, 19.31], [1.68, 3.8, 19.46], [4.09, 3.79, 20.82], [2.43, 4.2, 20.96], [2.21, 5.86, 21.28], [4.62, 0.05, 21.6], [4.55, 1.21, 21.94], [4.83, 2.88, 22.1], [1.68, 3.23, 22.18], [4.09, 3.44, 23.58], [2.41, 3.14, 23.74], [2.09, 1.53, 24.42], [2.19, 0.38, 23.94], [4.67, 6.21, 23.57], [4.84, 4.72, 24.54], [1.66, 4.3, 24.69], [3.54, 1.35, 37.51], [2.73, 2.74, 35.4], [4.34, 2.74, 33.22], [3.55, 1.35, 31.02], [2.72, 2.73, 28.82], [4.33, 2.7, 26.73], [3.54, 6.92, 37.51], [5.14, 1.34, 35.4], [1.92, 1.34, 33.22], [3.54, 6.93, 31.01], [5.17, 1.32, 28.83], [1.92, 1.33, 26.62], [3.54, 4.13, 37.51], [2.73, 5.53, 35.4], [4.34, 5.53, 33.22], [3.53, 4.13, 30.99], [2.7, 5.51, 28.85], [4.32, 5.5, 26.68], [5.95, 5.53, 37.51], [5.14, 6.92, 35.4], [6.76, 6.92, 33.22], [5.93, 5.53, 31.01], [5.13, 6.94, 28.83], [6.78, 6.94, 26.72], [1.12, 2.74, 37.51], [5.14, 4.13, 35.4], [1.92, 4.13, 33.22], [1.11, 2.73, 30.98], [5.16, 4.14, 28.83], [1.92, 4.15, 26.7]], "relaxed_positions_A": [[4.1, 2.68, 7.29], [2.61, 2.33, 7.78], [1.89, 0.84, 7.71], [4.55, 6.6, 7.74], [4.68, 5.42, 7.77], [4.81, 3.79, 8.3], [1.66, 3.5, 8.58], [4.1, 3.74, 9.92], [2.42, 4.1, 10.04], [2.15, 5.76, 10.22], [7.04, 6.93, 10.52], [4.61, 1.13, 10.81], [4.84, 2.79, 11.15], [1.67, 3.19, 11.31], [4.1, 3.17, 12.66], [2.42, 2.82, 12.81], [2.14, 1.2, 13.2], [2.18, 0.0, 13.34], [4.56, 5.77, 13.48], [4.84, 4.15, 13.86], [1.68, 3.8, 14.02], [4.1, 3.8, 15.38], [2.42, 4.15, 15.53], [2.14, 5.77, 15.92], [4.59, 0.0, 16.06], [4.56, 1.2, 16.2], [4.84, 2.82, 16.59], [1.68, 3.17, 16.74], [4.1, 3.17, 18.1], [2.42, 2.82, 18.26], [2.14, 1.2, 18.64], [2.18, 0.0, 18.78], [4.56, 5.77, 18.92], [4.84, 4.15, 19.31], [1.68, 3.8, 19.46], [4.09, 3.79, 20.83], [2.43, 4.21, 20.96], [2.19, 5.87, 21.28], [4.6, 0.06, 21.6], [4.54, 1.22, 21.95], [4.83, 2.89, 22.11], [1.68, 3.23, 22.18], [4.09, 3.45, 23.58], [2.41, 3.14, 23.75], [2.08, 1.53, 24.41], [2.2, 0.39, 23.92], [4.68, 6.22, 23.55], [4.85, 4.74, 24.54], [1.66, 4.29, 24.7], [3.51, 1.34, 37.49], [2.7, 2.73, 35.37], [4.32, 2.73, 33.2], [3.53, 1.34, 31.02], [2.71, 2.73, 28.83], [4.33, 2.67, 26.74], [3.51, 6.91, 37.49], [5.12, 1.34, 35.37], [1.9, 1.34, 33.2], [3.53, 6.92, 31.01], [5.15, 1.32, 28.82], [1.91, 1.32, 26.64], [3.51, 4.13, 37.49], [2.7, 5.52, 35.37], [4.32, 5.52, 33.2], [3.52, 4.13, 31.01], [2.69, 5.5, 28.85], [4.32, 5.45, 26.7], [5.93, 5.52, 37.49], [5.12, 6.91, 35.37], [6.74, 6.91, 33.2], [5.92, 5.52, 31.02], [5.13, 6.91, 28.83], [6.77, 6.92, 26.74], [1.1, 2.73, 37.49], [5.12, 4.12, 35.37], [1.9, 4.12, 33.2], [1.11, 2.71, 31.0], [5.14, 4.1, 28.85], [1.92, 4.15, 26.71]], "largest_force_eV_per_A": 0.029}, "run_times": ["structure search with the learned potential PET-MAD and D3 (79 atoms): 176 s on 16 vCPUs (AMD EPYC).", "r²SCAN+rVV10 potentials and edges of a bulk crystal in our DFT code (14 atoms): 5 s on 16 vCPUs (AMD EPYC).", "HSE06 band edges of a bulk crystal in our DFT code (14 atoms): 16 s on 16 vCPUs (AMD EPYC).", "r²SCAN+rVV10 relaxation of a slab in our DFT code, 3 runs (30 to 79 atoms): 22 to 92 s each on 16 vCPUs (AMD EPYC).", "r²SCAN+rVV10 single point of a slab in our DFT code, 3 runs (30 to 79 atoms): 96 to 180 s each on 16 vCPUs (Intel Xeon)."]}